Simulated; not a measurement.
{"material": "Pm-3m Ti₃AlC(100) on Fd-3m CoCr₂O₄(100)", "family": "metals on semiconductors and insulators", "design": {"substrate": "CoCr2O4", "film": "Ti3AlC", "fit": 1}, "method": "One abrupt interface between two stoichiometric slabs in vacuum, at 0 K, with the film strained to the substrate. Indices are on the axes of each space group's standard setting. Each crystal was relaxed beforehand in r²SCAN+rVV10 in VASP. The learned potential PET-MAD ranked its faces and endings, and with D3 chose the arrangement, and but for magnetic metals and some other magnets set the film's thinning and inner displacements and each slab's far face, which DFT holds as they are. r²SCAN+rVV10 in our DFT code (PAW, 480 eV, dipole correction) relaxed up to 6 Å on each side of the interface, and the same atoms of each slab alone, for up to three pairs of endings. The values are those of the pair with the highest work of separation less the cost of its two cuts, which is the potential's less what the bare slabs gain in DFT. Band edges are those of the unstrained bulk crystals in HSE06, plus any spin–orbit shift from r²SCAN in VASP, lined up by the atoms' potentials in each slab's middle, and followed to the interface along any field there.", "check_against_measurements": {"summary": "The barriers were compared with published measurements on 249 pairs, whatever face was measured and with a pair's two barriers related by its measured gap, and were 0.45 eV off for electrons and 0.53 for holes (root mean square), with the largest misses on wide gaps. Their differences between two substrates under one metal beat predicting none, though for electrons only narrowly without the gaps of over 5 eV, but those between two metals on one substrate didn't: they were 0.44 eV off against 0.38, though 70% of those measured at 0.2 eV or more had the right sign. The works were compared with those of 62 pairs, mostly from liquid drops on ceramics or glass and then raised by 28% (the median by which the solid metals' calculated surface energies exceed their liquids' measured surface tensions), and were 0.76 J/m² too high on average, most of all on nitrides, SiC and diamond, and their differences were worse than predicting none (1.04 against 0.54 J/m²). The dipole is unchecked. Where two metals' barriers were calculated to differ by 0.65 eV or more, the measured difference was typically a third of that, so a ranking of metals is the calculation's, and may not hold in real contacts. The 25 electron barriers that were calculated at 0.6 eV or less, with 1.5 eV or more for holes, were 0.5 eV too low on average. About a fifth of the library was added after this comparison: most of its magnets, ordered alloys and semimetals, every crystal of over 24 atoms, and those with Pr, Nd or a noble gas. Eleven electron barriers with those metals, seven of them Cr's, were then 0.77 eV off, or 0.43 without Cr on BN, which was 2.2 eV too low. Three more were stopped unfinished.", "properties": {"electron barrier": {"bar": "missed, with an error in a change of substrate of 0.63 eV, against a bar of 0.40 and 1.31 for predicting no change", "least_change_taken_as_resolved": "0.65 eV"}, "hole barrier": {"bar": "missed, with an error in a change of substrate of 0.80 eV, against a bar of 0.40 and 1.71 for predicting no change", "least_change_taken_as_resolved": "0.8 eV"}}, "failed": {"a barrier's change between two metals on one substrate": "an error of 0.44 eV, against a bar of 0.40 and 0.38 for predicting no change", "work of separation": "an error in a change of 1.04 J/m², against a bar of 0.45 and 0.54 for predicting no change"}}, "known_limit": "Against measurements of liquid metals on crystals with a gap, this method's works of separation did worse than predicting no change. They are those of ideal, clean faces, and can be many times the measured ones, above all on diamond, SiC and nitrides. Our DFT code often warns that a k-mesh, which is shifted off Γ, lacks the crystal's symmetry. For 107 bulk crystals with that warning, the HSE06 gaps were within 0.1 eV of VASP's. Its effect on the slabs is untested.", "warnings": ["HSE06 can miss a magnet's gap by over 1 eV. It makes those of iron(III)'s and chromium(III)'s oxides too wide, and those of manganese(II)'s compounds too narrow.", "Nothing tests how far the two crystals would react in time, or whether this interface could be grown. Other faces, endings or oxygen contents can give very different values."], "caution": "Some of these results are doubtful; see the notes after them.", "substrate": {"formula": "CoCr2O4", "space_group": "Fd-3m", "lattice_lengths_A": [8.302, 8.302, 8.302], "face": "(100)", "cells_in_the_ending": 1, "outer_planes_before_relaxing": "CrO₂, Co at 1.1 Å, Cr₂O₄ at 2.2 Å (the cut goes through a plane of Cr₂O₄, and leaves it partly filled, with CrO₂)", "on_the_relaxed_bare_face": "each element's outermost atom lies at a depth of 0.0 Å for O, 0.5 Å for Cr and 1.2 Å for Co", "hse06_gap_eV": 3.85, "r2scan_rvv10_gap_without_spin_orbit_coupling_eV": 1.65, "spin_orbit_coupling_included": false, "bare_ionisation_energy_eV": 7.15, "bare_electron_affinity_eV": 3.29}, "film": {"formula": "Ti3AlC", "space_group": "Pm-3m", "lattice_lengths_A": [4.163, 4.163, 4.163], "face": "(100)", "cells_in_the_ending": 1, "outer_planes_before_relaxing": "Ti₂C, TiAl at 2.1 Å", "on_the_relaxed_bare_face": "each element's outermost atom lies at a depth of 0.0 Å for C, 0.3 Å for Ti and 2.3 Å for Al", "note": "The lattice lengths are the unstrained crystal's, and the bare levels the strained film's.", "bare_work_function_eV": 4.42}, "fit": "2 cells of Ti₃AlC(100) on 1 of CoCr₂O₄(100), with [01-1] along [011], in 34.5 Å² and 93 atoms; the film is strained by −0.3% and −0.3% in the plane and +0.4% along its normal", "values": {"electron_barrier_eV": 1.58, "hole_barrier_eV": 2.27, "work_of_separation_J_per_m2": 3.81, "shortest_distance_across_A": 1.93, "interface_dipole_eV": -0.46}, "standard_errors": {}, "definitions": {"electron_barrier_eV": "The substrate's conduction edge less the Fermi level.", "hole_barrier_eV": "The Fermi level less the substrate's valence edge.", "work_of_separation_J_per_m2": "The energy to part the interface into two relaxed slabs, with the film still strained.", "shortest_distance_across_A": "The shortest distance between an atom of the substrate and one of the film.", "interface_dipole_eV": "How far joining raises the film's levels against the substrate's, from where a common vacuum level puts them."}, "search": ["the learned potential PET-MAD, with D3's dispersion, relaxed 32 placings of 4 pairs of endings, and has a work of separation of 3.54 J/m² for this one", "CoCr₂O₄ ends, before relaxing and in one cell of its face, in CrO₂, Co at 1.1 Å, Cr₂O₄ at 2.2 Å (the cut goes through a plane of Cr₂O₄, and leaves it partly filled, with CrO₂)", "Ti₃AlC ends, before relaxing and in one cell of its face, in Ti₂C, TiAl at 2.1 Å", "the potential has no spin, and was given Zn in place of Co and Ga in place of Cr"], "other_endings": ["in the same DFT with Ti₃AlC ending in TiAl, Ti₂C at 2.1 Å, which ranks 0.73 J/m² behind: electron barrier 2.05 eV, hole barrier 1.80 eV, dipole −1.53 eV and work of separation 3.07 J/m², with a bare work function of 3.82 eV for Ti₃AlC and Ti–O nearest across (its joined cell's furthest atom, of Cr, moved 0.36 Å)", "in the same DFT with CoCr₂O₄ ending in another arrangement of the same planes and Ti₃AlC ending in TiAl, Ti₂C at 2.1 Å, which ranks 1.17 J/m² behind: electron barrier 1.80 eV, hole barrier 2.05 eV, dipole −1.88 eV and work of separation 2.68 J/m², with a bare ionisation energy of 7.75 eV for CoCr₂O₄, a bare work function of 3.82 eV for Ti₃AlC and Ti–O nearest across (its joined cell's furthest atom, of O, moved 0.66 Å; less sure, for a field in a slab, states deep in a bare slab's gap and a rearranged bare slab)"], "bonding": "shortest distance across 1.93 Å (Ti–O, the film's atom first); contacts within 1.17 times their covalent radii and 0.7 Å of both atoms' shortest: Ti–O 17.4 per nm² at 1.93–2.05 Å, C–Co 2.9 per nm² at 2.05 Å, Ti–Co 5.8 per nm² at 2.63–2.72 Å, Ti–Cr 2.9 per nm² at 2.74 Å", "magnetism": ["bulk CoCr₂O₄ is ferrimagnetic, with 2.6 µB on Co (opposed) and 2.8 µB on Cr and 3.0 µB for each formula unit, which came lowest from 7 collinear starts in VASP's r²SCAN before it was relaxed, by 5 meV for each magnetic atom; longer and non-collinear orders weren't tried, and the real crystal's may differ", "in our DFT code's spheres, which differ from VASP's, its magnetic atoms nearest the interface have 1.8 µB on Co and 2.6 µB on Cr, against 2.2 µB on Co and 2.0 µB on Cr at the bare face; inside the slab they have 2.4 µB on Cr and 2.4 µB on Co", "with spins started as in the bulk, the joined cell has 31.2 µB, and its parts 27.0"], "moments_of_the_structures_atoms_bohr_magnetons": [-0.17, 2.08, -0.12, -2.27, -0.03, -0.04, 2.34, 2.31, -0.04, -0.04, -2.36, -0.04, -0.03, 2.37, 2.38, -0.03, -0.03, -2.38, -0.03, -0.04, 2.42, 2.42, -0.03, -0.03, -2.38, -0.03, -0.03, 2.41, 2.41, -0.03, -0.03, -2.38, -0.03, -0.03, 2.41, 2.41, -0.03, -0.03, -2.38, -0.03, -0.03, 2.39, 2.38, -0.04, -0.04, -2.38, -0.03, -0.03, 2.4, 2.4, -0.03, -0.04, -2.22, 0.0, 0.0, 2.43, 2.59, -0.04, -0.03, -1.76, -0.0, 2.65, -0.0, 0.29, 0.0, 0.08, 0.06, -0.02, -0.02, -0.0, -0.03, -0.02, 0.0, -0.02, 0.0, -0.01, -0.04, 0.02, 0.22, 0.0, 0.08, 0.07, -0.02, -0.0, -0.0, -0.01, 0.02, 0.0, 0.13, -0.0, 0.1, 0.21, 0.0], "structure": {"cell_A": [[5.871, 0.0, 0.0], [0.0, 5.871, 0.0], [0.0, 0.0, 44.8]], "symbols": "O Cr O Co O O Cr Cr O O Co O O Cr Cr O O Co O O Cr Cr O O Co O O Cr Cr O O Co O O Cr Cr O O Co O O Cr Cr O O Co O O Cr Cr O O Co O O Cr Cr O O Co O Cr O Ti Al Ti Ti C Ti Al Ti Ti C Ti Al Ti Ti C Ti Al Ti Ti C Ti Al Ti Ti C Ti Al Ti Ti C", "substrate_atoms": 63, "positions_from_the_learned_potential_A": [[4.26, 0.4, 7.02], [2.86, 1.28, 7.49], [1.46, 2.32, 7.4], [5.34, 0.04, 8.49], [2.88, 4.18, 9.34], [2.97, 1.54, 9.42], [1.4, 2.93, 9.21], [4.27, 2.96, 9.66], [5.75, 1.64, 9.57], [5.77, 4.27, 9.43], [2.92, 5.75, 10.5], [4.53, 2.96, 11.54], [1.3, 2.95, 11.38], [0.02, 4.4, 11.53], [0.01, 1.48, 11.53], [1.33, 5.87, 11.62], [4.55, 5.86, 11.62], [2.85, 2.93, 12.57], [-0.0, 1.34, 13.52], [-0.0, 4.53, 13.52], [4.4, -0.0, 13.61], [1.47, -0.0, 13.61], [2.94, 4.53, 13.7], [2.94, 1.34, 13.7], [-0.0, 2.94, 14.65], [1.6, -0.0, 15.59], [4.27, -0.0, 15.59], [2.94, 1.47, 15.68], [2.94, 4.4, 15.68], [4.27, 2.94, 15.78], [1.6, 2.94, 15.78], [0.0, 0.0, 16.72], [2.94, 4.27, 17.67], [2.94, 1.6, 17.67], [1.47, 2.94, 17.76], [4.4, 2.94, 17.76], [0.0, 1.6, 17.85], [0.0, 4.27, 17.85], [2.94, -0.0, 18.8], [4.53, 2.94, 19.75], [1.34, 2.94, 19.75], [-0.0, 4.4, 19.84], [-0.0, 1.47, 19.84], [1.34, -0.0, 19.93], [4.53, 5.87, 19.93], [2.94, 2.89, 20.85], [0.0, 1.31, 21.83], [0.01, 4.57, 21.82], [4.39, 0.0, 21.91], [1.48, 0.02, 21.89], [2.91, 4.53, 21.99], [2.93, 1.32, 22.09], [0.12, 2.94, 22.78], [1.59, 5.82, 24.0], [4.27, 5.81, 23.98], [2.95, 1.4, 24.12], [2.89, 4.34, 23.9], [4.28, 2.98, 23.99], [1.64, 2.87, 24.12], [0.03, 0.32, 25.2], [3.02, 1.09, 26.17], [5.52, 2.84, 25.42], [0.92, 4.03, 26.39], [0.63, 0.41, 37.78], [0.63, 3.34, 37.7], [2.1, 1.87, 35.76], [5.03, 1.88, 35.76], [0.63, 0.41, 35.76], [0.63, 0.41, 33.69], [0.63, 3.34, 33.68], [2.03, 1.94, 31.66], [4.97, 1.81, 31.63], [0.63, 0.4, 31.6], [0.74, 0.48, 29.53], [0.62, 3.32, 29.66], [1.83, 2.38, 27.18], [4.61, 1.6, 27.4], [0.56, 0.61, 27.45], [3.57, 3.34, 37.78], [3.57, 0.41, 37.7], [5.04, 4.81, 35.76], [2.1, 4.81, 35.76], [3.57, 3.34, 35.76], [3.57, 3.34, 33.69], [3.57, 0.41, 33.68], [5.09, 4.75, 31.6], [2.18, 4.88, 31.65], [3.57, 3.34, 31.59], [3.45, 3.34, 29.5], [3.59, 0.38, 29.59], [5.33, 4.65, 27.65], [2.34, 5.33, 27.2], [3.6, 3.58, 27.35]], "relaxed_positions_A": [[4.26, 0.4, 7.02], [2.86, 1.28, 7.49], [1.46, 2.32, 7.4], [5.34, 0.04, 8.49], [2.88, 4.18, 9.34], [2.97, 1.54, 9.42], [1.4, 2.93, 9.21], [4.27, 2.96, 9.66], [5.75, 1.64, 9.57], [5.77, 4.27, 9.43], [2.92, 5.75, 10.5], [4.53, 2.96, 11.54], [1.3, 2.95, 11.38], [0.02, 4.4, 11.53], [0.01, 1.48, 11.53], [1.33, 5.87, 11.62], [4.55, 5.86, 11.62], [2.85, 2.93, 12.57], [0.0, 1.34, 13.52], [0.0, 4.53, 13.52], [4.4, 0.0, 13.61], [1.47, 0.0, 13.61], [2.94, 4.53, 13.7], [2.94, 1.34, 13.7], [0.0, 2.94, 14.65], [1.6, 0.0, 15.59], [4.27, 0.0, 15.59], [2.94, 1.47, 15.68], [2.94, 4.4, 15.68], [4.27, 2.94, 15.78], [1.6, 2.94, 15.78], [0.0, 0.0, 16.72], [2.94, 4.27, 17.67], [2.94, 1.6, 17.67], [1.47, 2.94, 17.76], [4.4, 2.94, 17.76], [0.0, 1.6, 17.85], [0.0, 4.27, 17.85], [2.94, 0.0, 18.8], [4.53, 2.94, 19.75], [1.34, 2.94, 19.75], [0.0, 4.4, 19.84], [0.0, 1.47, 19.84], [1.34, 0.0, 19.93], [4.53, 5.87, 19.93], [2.93, 2.94, 20.89], [-0.0, 1.31, 21.78], [-0.0, 4.56, 21.79], [4.4, 0.01, 21.92], [1.47, 0.01, 21.93], [2.93, 4.56, 22.01], [2.93, 1.34, 22.04], [0.02, 2.91, 22.77], [1.59, 5.9, 23.97], [4.3, 5.9, 23.94], [2.93, 1.48, 24.02], [2.91, 4.41, 23.99], [4.26, 2.96, 23.93], [1.56, 2.95, 24.02], [-0.13, 0.45, 25.25], [3.02, 1.28, 26.04], [5.67, 3.34, 25.17], [1.01, 4.18, 26.35], [0.61, 0.57, 37.63], [0.61, 3.5, 37.55], [2.08, 2.03, 35.6], [5.01, 2.04, 35.6], [0.61, 0.57, 35.61], [0.61, 0.57, 33.53], [0.61, 3.5, 33.53], [2.02, 2.08, 31.51], [4.95, 1.97, 31.46], [0.6, 0.56, 31.42], [0.73, 0.66, 29.29], [0.6, 3.48, 29.52], [1.78, 2.52, 26.99], [4.57, 1.79, 27.18], [0.51, 0.8, 27.16], [3.54, 3.5, 37.63], [3.54, 0.57, 37.55], [5.01, 4.97, 35.6], [2.08, 4.97, 35.6], [3.54, 3.5, 35.61], [3.54, 3.5, 33.53], [3.54, 0.57, 33.53], [5.06, 4.92, 31.42], [2.14, 5.03, 31.49], [3.55, 3.5, 31.45], [3.41, 3.45, 29.36], [3.57, 0.52, 29.42], [5.28, 4.8, 27.45], [2.33, 5.47, 26.95], [3.52, 3.75, 27.31]], "largest_force_eV_per_A": 0.068}, "notes_on_the_results": {"warnings": ["CoCr₂O₄'s bare levels, and so the dipole, are those of its partly filled plane, and may be far from a real surface's. So may the line-up, where the crystals hardly bond.", "The joined cell has rearranged, moving an atom of Cr in CoCr₂O₄ by 1.6 Å, and another search could end elsewhere.", "The crystals have begun to react or mix, and the values include that. These atoms have lost at least half of their shortest bonds to their own crystal, and are bonded to the other: 1 O of CoCr₂O₄ (from Cr to Ti) and 1 O of CoCr₂O₄ (from Co to Ti)."]}, "run_times": ["structure search with the learned potential PET-MAD and D3 (93 atoms): 214 s on 16 vCPUs (AMD EPYC).", "r²SCAN+rVV10 potentials and edges of a bulk crystal in our DFT code (14 atoms): 11 s on 16 vCPUs (AMD EPYC).", "HSE06 band edges of a bulk crystal in our DFT code (14 atoms): 33 s on 16 vCPUs (AMD EPYC).", "r²SCAN+rVV10 relaxation of a slab in our DFT code, 7 runs (30 to 93 atoms): 42 to 3,381 s each on 16 vCPUs (AMD EPYC, Intel Xeon).", "r²SCAN+rVV10 single point of a slab in our DFT code, 3 runs (93 atoms): 354 to 456 s each on 60 vCPUs (AMD EPYC, Intel Xeon).", "r²SCAN+rVV10 single point of a slab in our DFT code, 4 runs (30 to 63 atoms): 23 to 260 s each on 16 vCPUs (AMD EPYC, Intel Xeon)."]}